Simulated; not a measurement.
{"property": "nucleation of a metal on a surface: a small cluster, flat against heaped", "metal": "Nb", "atoms": 5, "substrate": "Si(111), with one CH₃ on each top Si atom", "series": ["Nb clusters on Si(111), with one CH₃ on each top Si atom, by the number of atoms", "Clusters of 5 atoms on Si(111), with one CH₃ on each top Si atom, by the metal", "Clusters of 5 Nb atoms, by the substrate"], "slab": "The slab was cut from the bulk crystal, with 3 bilayers and an H-capped back. The lowest bilayer and its H are held. Its cell has 99 atoms. A cluster on top may be only metastable, and bindings can't be compared between metals here.", "method": "Plane-wave PAW DFT, with a dipole correction, a 2×2 k-mesh and 0.03 eV of Gaussian smearing, from which the energies are extrapolated to none. r²SCAN+rVV10 (cutoff 510 eV) chose the structures. PBEsol (510 eV) and rev-vdW-DF2 (510 eV) relaxed those again wherever they give a value, with no wider search. All are on r²SCAN+rVV10's lattice. In the DFT code each final energy had a search for lower electronic states with collinear spins, which doesn't try every magnetic order. There is no spin–orbit, zero-point or thermal term, and no vibrations were calculated. The free atom is in each method's lowest state, which needn't be the real atom's.", "search": "The learned potentials PET-MAD-S v1.6.0 and PET-OMat-S v1.0.0 (with D3) and a third one relaxed 550 random, grown and altered starts, some of them as deep as the lone adatom, and any that split or came within 4.3 Å of its periodic image was dropped. r²SCAN+rVV10 at 450 eV on a 1×1 k-mesh shifted off Γ began to relax 23 of their low structures, and went on with 12, of which 6 had the full settings. A potential also chose some of the relaxations' steps, but every structure here ends on DFT's own forces (at most 0.06 eV/Å, or 0.08 in the other relaxed methods).", "definitions": "A cluster is heaped if an atom sits on top of others, or stands over 1.2 Å above one and clearly further from the slab, so an upright one counts. Any other is called flat, and can be tilted, puckered or even three-dimensional. Either may be a saddle. One under which a bond of the slab has parted counts apart, as reacted. Reactions, alloying and defects weren't searched for. But for their difference, the energies are of the lower of flat and heaped, and a positive binding is a gain.", "known_errors": "This method missed our own marks against measurements. In r²SCAN+rVV10, dimers' binding on metals had a median error of 47% (0.09 eV; always guessing the measured median gives 34%), too strong in 6 of 14, with the right sign in 10 of 11 changes over 0.1 eV. Lone atoms' binding, nearly all on metals, had a median error of 26% (0.53 eV; always guessing the measured median gives 15%), too strong in 21 of 26, with the right sign in 48 of 62 changes over 0.1 eV. Whether the flat cluster of six is the lower gave the observed wetting in 50 of 59 pairs, and wrongly said 'wets' in 9 and 'does not wet' in 0, while guessing that metals alone are wetted gets 50. No nitride, silica or passivated face was among these. A search of twice the effort from another seed, on 25 random pairs of this sort, ended over 0.1 eV lower for 8 of 129 structures and as much higher for 1 (by at most 1.2 eV, or 11% of that one's binding against free atoms). It found 6 forms that the first hadn't, and missed 3. With a denser mesh (and a metal one layer thicker) or a wider sheet, the binding per atom of 12 clusters of four against free atoms moved by at most 0.09 eV (2%). Heaped less flat moved by at most 0.11 eV (10% of its mean size), but for one case whose new search missed the lowest heap, by 2.0 eV.", "doubts": ["Some of these results are doubtful; see the notes after them."], "note": "Its flat form's atoms differ in height by 1.1 Å, so that form isn't a level layer.", "energies_eV": {"binding per atom, against lone adatoms": {"PBEsol": 0.34, "rev-vdW-DF2": 1.07}, "binding of the last atom, against a lone adatom": {"PBEsol": 1.76, "rev-vdW-DF2": 2.29}, "energy per atom over the bulk metal": {"PBEsol": 3.12, "rev-vdW-DF2": 3.0}, "binding per atom, against free atoms": {"PBEsol": 4.58, "rev-vdW-DF2": 4.34}, "binding against two clusters, of 3 and 2 atoms": {"PBEsol": 5.78, "rev-vdW-DF2": 5.63}}, "agreement_on_the_sign": {"binding per atom, against lone adatoms": "all 3 methods agree"}, "changes_of_form": ["In PBEsol the flat cluster became heaped.", "In rev-vdW-DF2 the flat cluster became heaped."], "reacted_over_the_lowest_intact_in_r²SCAN+rVV10_eV": -6.67, "structures_in_r²SCAN+rVV10": {"surface_cell_ang": [[11.53, 0.0], [-5.77, 9.99]], "flat": {"shape": "three-dimensional", "raised_atoms": 0, "distances_between_neighbours_ang": [2.17, 2.19, 2.44, 2.55, 2.56, 2.73, 2.75], "each_atom's_nearest_in_the_slab_ang": ["H 2.18, C 2.61", "H 2.42", "H 3.49", "H 2.32, H 2.61", "H 2.36, H 2.40, C 2.72"], "heights_over_the_clean_slab's_highest_atom_but_H_ang": [2.46, 2.72, 3.58, 2.54, 2.52], "largest_move_of_a_slab_atom_but_H_ang": 0.25, "bader_charge_e": 0.42, "atoms'_Hirshfeld_moments_muB": [0.5, -0.3, 0.9, 0.3, -0.3], "moment_of_the_cell_muB": 1.1, "highest_filled_and_lowest_empty_level_on_the_mesh_from_the_vacuum_eV": [-4.0, -3.94], "binding_within_the_cluster_lifted_off_and_frozen_eV": 15.01, "binding_of_that_frozen_cluster_to_the_slab_eV": 1.2, "distance_to_its_periodic_image_ang": 7.0, "atoms_from_its_middle_ang": ["Nb 0.98 0.70 -0.30", "Nb -1.72 0.41 -0.04", "Nb -0.79 2.18 0.81", "Nb 1.86 -1.57 -0.22", "Nb -0.33 -1.72 -0.25"], "nearest_slab_atoms_ang": ["H 0.46 0.54 -2.41", "H 2.49 -1.22 -2.42", "H -0.01 -2.60 -2.41", "H -1.32 -1.35 -2.41", "H -1.78 0.93 -2.40", "H 2.17 1.17 -2.51", "C 1.13 1.32 -2.84", "H 2.29 -3.01 -2.37", "C -1.01 -2.33 -2.81", "H 0.77 2.31 -2.55", "C 2.92 -2.19 -2.75", "H -3.41 0.20 -2.40", "H -1.73 -3.09 -2.50", "C -2.82 1.05 -2.75", "H 3.92 -2.29 -2.33", "H -3.22 1.97 -2.32"]}, "heaped": {"shape": "three-dimensional", "raised_atoms": 1, "distances_between_neighbours_ang": [2.43, 2.44, 2.47, 2.5, 2.51, 2.58, 2.61, 2.72, 2.88], "each_atom's_nearest_in_the_slab_ang": ["H 2.29, H 2.46, C 2.62", "H 2.30, H 2.45, C 2.65", "H 4.60", "H 2.31, H 2.49, C 2.70", "H 3.49"], "heights_over_the_clean_slab's_highest_atom_but_H_ang": [2.5, 2.51, 4.67, 2.53, 3.69], "largest_move_of_a_slab_atom_but_H_ang": 0.06, "bader_charge_e": 0.39, "atoms'_Hirshfeld_moments_muB": [0.3, -0.2, 0.1, 0.6, 0.3], "moment_of_the_cell_muB": 1.1, "work_function_eV": 3.53, "binding_within_the_cluster_lifted_off_and_frozen_eV": 16.85, "binding_of_that_frozen_cluster_to_the_slab_eV": 1.21, "distance_to_its_periodic_image_ang": 8.6, "atoms_from_its_middle_ang": ["Nb 0.91 -1.13 -0.68", "Nb -0.59 1.33 -0.67", "Nb -0.28 -0.29 1.49", "Nb -1.59 -0.89 -0.65", "Nb 1.55 0.98 0.51"], "nearest_slab_atoms_ang": ["H 0.48 -1.52 -2.90", "H 0.21 1.25 -2.82", "H -1.99 -0.34 -2.86", "H -1.47 1.93 -2.88", "H 1.91 -0.40 -2.81", "H -1.74 -2.13 -2.81", "C 1.53 -1.36 -3.22", "C -0.43 2.07 -3.21", "C -2.38 -1.32 -3.20", "H 2.16 -2.18 -2.87", "H -0.05 3.03 -2.83", "H -3.40 -1.45 -2.82"]}, "reacted": {"shape": "three-dimensional", "distances_between_neighbours_ang": [2.62, 2.62, 2.7, 2.78, 3.15, 3.18, 3.36, 3.45], "each_atom's_nearest_in_the_slab_ang": ["H 2.21, Si 2.50, Si 2.51, Si 2.64, C 2.71, Si 2.72, Si 2.72, Si 2.86", "Si 2.60, Si 2.67, Si 2.69, Si 2.72, Si 2.78, Si 2.86", "H 2.17, Si 2.53, Si 2.55, Si 2.61, C 2.73, Si 2.76, Si 2.85, Si 2.86", "H 2.27, C 2.27, Si 2.52, Si 2.60, Si 2.61"], "heights_over_the_clean_slab's_highest_atom_but_H_ang": [-1.18, -2.92, -1.23, -1.08, -0.69], "slab_bonds_parted": {"C–Si": 1, "Si–Si": 6}, "largest_move_of_a_slab_atom_but_H_ang": 3.19, "atoms'_Hirshfeld_moments_muB": [0.0, 0.0, 0.0, 0.0, 0.0], "moment_of_the_cell_muB": 0.0, "work_function_eV": 3.17, "distance_to_its_periodic_image_ang": 7.2, "atoms_from_its_middle_ang": ["Nb 2.20 1.41 0.24", "Nb 1.49 -0.42 -1.50", "Nb -0.95 1.35 0.19", "Nb -2.70 -1.30 0.34", "Nb -0.04 -1.05 0.73"], "nearest_slab_atoms_ang": ["H -2.14 2.15 1.82", "H 3.66 1.88 1.83", "H -0.81 -1.35 2.83", "H -4.19 0.07 1.36", "C -1.87 -1.33 2.45", "Si 0.63 1.16 2.17", "Si 0.67 2.14 -1.62", "Si -3.23 0.53 -1.31", "H 1.45 -1.96 2.55", "Si -1.10 -0.56 -1.57", "Si -1.29 -2.97 -1.06", "Si 3.01 -1.06 0.66", "Si 0.70 0.87 -3.70", "H -2.30 -2.27 2.81", "C 4.38 2.58 1.34", "Si 4.44 2.72 -0.58", "Si 4.18 0.52 -1.40", "C -3.03 2.66 1.36", "Si -3.21 2.74 -0.55", "Si 2.65 -2.90 -1.01", "C -5.13 -0.49 1.57", "H -4.90 -1.40 2.14", "H -2.31 -0.51 3.04", "Si -1.24 3.70 -1.40", "Si 2.45 3.78 -1.36", "Si -3.26 -4.05 -0.38", "H -0.06 -3.79 2.13", "Si 0.69 -1.48 -4.31", "H -3.92 -3.60 2.06", "Si 2.62 -2.58 -3.47", "C 2.53 -1.86 2.34", "Si -5.12 -2.72 -1.16", "Si 0.68 -4.03 -0.29", "C -3.32 -4.32 1.51", "H 4.20 3.55 1.81"]}}, "lone_adatom": {"binding_against_the_free_atom_eV": {"PBEsol": 4.24, "rev-vdW-DF2": 3.27}, "in_r²SCAN+rVV10": {"each_atom's_nearest_in_the_slab_ang": ["H 2.11, H 2.12, H 2.14, Si 2.43, Si 2.47, Si 2.47, C 2.61, C 2.61"], "heights_over_the_clean_slab's_highest_atom_but_H_ang": [-1.15], "largest_move_of_a_slab_atom_but_H_ang": 0.17, "atoms'_Hirshfeld_moments_muB": [0.5], "moment_of_the_cell_muB": 1.0, "highest_filled_and_lowest_empty_level_on_the_mesh_from_the_vacuum_eV": [-3.04, -2.74]}}, "free_atom's_unpaired_electrons": {"r²SCAN+rVV10": 5.0, "PBEsol": 5.0, "rev-vdW-DF2": 5.0, "HSE06+D3(BJ)": 5.0}, "bulk_metal_cohesive_energy_eV": {"r²SCAN+rVV10": 6.76, "PBEsol": 7.7, "rev-vdW-DF2": 7.34}, "clean_slab_in_r²SCAN+rVV10": {"band_edges_from_the_vacuum_on_a_3x3_mesh_through_Gamma_eV": [-3.96, -2.72]}, "other_runs": "Those of the lone adatom, the clean slab and the other references are in this pair's record of two atoms, and each smaller cluster's in its own.", "notes_on_the_results": {"doubts": ["The lone adatom lies 1.1 Å below the slab's highest atom but H, and so in the surface or a hollow of it.", "In r²SCAN+rVV10 the lone adatom has sunk into the surface, while 5 of the 5 atoms of the cluster that the energies use lie over 1.5 Å higher. So its bindings against lone adatoms include the cost of bringing those up, and don't say how atoms bind when they meet on top of the surface.", "With 2, 3, 4 and 5 Nb a reacted structure lies lower in r²SCAN+rVV10, so the intact ones that the energies use are only metastable.", "The program questioned the state or energy of the free atom in PBEsol (fractionally_occupied_shell) and the free atom in rev-vdW-DF2 (fractionally_occupied_shell)."]}, "run_times": ["relaxations with a learned potential, and not DFT, 5 runs (104 atoms): 1 to 25 s each on one shared H100.", "search for a cluster's structures on the learned potential PET-MAD-S v1.6.0 (104 atoms): 665 s on 8 vCPUs (Intel Xeon).", "search for a cluster's structures on the learned potential PET-OMat-S v1.0.0 (104 atoms): 693 s on 8 vCPUs (Intel Xeon).", "r²SCAN+rVV10 points of a first look at a cluster, in the DFT code, 6 runs (104 atoms): 15 to 35 s each on one H100.", "r²SCAN+rVV10 points of a first look at a cluster (first steps chosen on PET-MAD-S v1.6.0, corrected to them), in the DFT code, 8 runs (104 atoms): 24 to 36 s each on one H100.", "r²SCAN+rVV10 points of a first look at a cluster (first steps chosen on PET-OMat-S v1.0.0, corrected to them), in the DFT code, 9 runs (104 atoms): 22 to 52 s each on one H100.", "r²SCAN+rVV10 points that relax a cluster, in the DFT code, 3 runs (104 atoms): 14 to 28 s each on one H100.", "r²SCAN+rVV10 points that relax a cluster (first steps chosen on PET-OMat-S v1.0.0, corrected to them), in the DFT code, 6 runs (104 atoms): 17 to 44 s each on one H100.", "r²SCAN+rVV10 points that relax a cluster (first steps chosen on PET-MAD-S v1.6.0, corrected to them), in the DFT code, 3 runs (104 atoms): 24 to 26 s each on one H100.", "r²SCAN+rVV10 points that relax a cluster, with the search for lower states, in the DFT code, 2 runs (104 atoms): 33 to 40 s each on one H100.", "r²SCAN+rVV10 points that relax a cluster, with the search for lower states (first steps chosen on PET-OMat-S v1.0.0, corrected to them), in the DFT code, 3 runs (104 atoms): 34 to 52 s each on one H100.", "r²SCAN+rVV10 points that relax a cluster, with the search for lower states (first steps chosen on PET-MAD-S v1.6.0, corrected to them), in the DFT code (104 atoms): 49 s on one H100.", "search for a cluster's structures at the lone adatom's depth, on the learned potential PET-MAD-S v1.6.0, 2 runs (104 atoms): 371 to 467 s each on 16 vCPUs (AMD EPYC, Intel Xeon).", "search for a cluster's structures at the lone adatom's depth, on the learned potential PET-OMat-S v1.0.0, 2 runs (104 atoms): 269 to 326 s each on 16 vCPUs (AMD EPYC, Intel Xeon).", "PBEsol points that relax a cluster, with the search for lower states (first steps chosen on PET-OMat-S v1.0.0, corrected to them), in the DFT code (104 atoms): 92 s on one H100.", "rev-vdW-DF2 points that relax a cluster, with the search for lower states (first steps chosen on PET-OMat-S v1.0.0, corrected to them), in the DFT code (104 atoms): 84 s on one H100.", "rev-vdW-DF2 points that relax a cluster, with the search for lower states, in the DFT code, 2 runs (104 atoms): 39 to 64 s each on one H100.", "r²SCAN+rVV10 single points of a cluster lifted off its slab, with the search for lower states, in the DFT code, 2 runs (5 atoms): 12 to 18 s each on one H100.", "PBEsol points that relax a cluster, with the search for lower states (first steps chosen on PET-MAD-S v1.6.0, corrected to them), in the DFT code (104 atoms): 48 s on one H100.", "rev-vdW-DF2 points that relax a cluster, with the search for lower states (first steps chosen on PET-MAD-S v1.6.0, corrected to them), in the DFT code (104 atoms): 67 s on one H100."]}